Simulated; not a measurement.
{"series": "Adsorption of SiH2Cl2 on NHx-ended nitrides, beyond DFT", "what_changes": "the nitride", "about": "These values are gathered from the members' own records, and the series may have further members that aren't given here. A pair of members is compared in the methods that have both. The methods disagree on it if two put it in opposite orders, each by more than any stated margin, and it's otherwise too close to tell if one is within that margin. Signs are counted likewise. A percentage is null where the mean size is within the margin. Agreement between methods doesn't show that they're right.", "quantities": [{"quantity": "adsorption energy, in eV", "methods_and_checks": ["Plane-wave PAW DFT, with one adsorbate in a periodic slab's cell. A learned potential proposed the poses, r²SCAN+rVV10 relaxed the best, and the other functionals took its lowest structure, which they relaxed again on metals and left as it was elsewhere, so another form may be lower in them. Each value is for the lowest structure found in which the adsorbate stays whole, counted from the clean slab and the free adsorbate, and is negative for binding. A member that reacted in every start, or in effect in its lowest structure, is missing. Reactions weren't searched for and no barrier was calculated, so a member with no remark on a lower product may be only metastable too. Members can also differ in their cell, as each one's coverage shows, and unlike surfaces in their slab's thickness and in how fully they're ended. The methods beyond DFT are single points on r²SCAN+rVV10's structures. The RPA takes the whole slab and PBEsol's orbitals, and rSE adds renormalised single excitations. A CCSD(T)-corrected value is RPA+rSE's on the slab, or failing that r²SCAN+rVV10's, plus CCSD(T)'s difference from it on a capped cluster."], "members": [{"member": "β-Si₃N₄(0001) with 6.0 NH₂ and 6.0 NH per nm²", "note": "0.7 per nm²; no bond to the surface; in r²SCAN+rVV10 its class is unchecked against measurements; in CCSD(T) its class is unchecked against measurements", "CCSD(T)-corrected": -0.49, "RPA+rSE": -0.55, "RPA": -0.36, "r²SCAN+rVV10": -0.57, "rev-vdW-DF2": -0.46, "RPBE-D3": -0.57, "HSE06-D3": -0.66, "ωB97M-V": -0.65}, {"member": "TiN(111), with a full layer of NH in the places of the next N", "note": "1.1 per nm²; no bond to the surface; in r²SCAN+rVV10 its class is unchecked against measurements; in RPA its class is unchecked against measurements", "RPA": -0.28, "r²SCAN+rVV10": -0.35, "rev-vdW-DF2": -0.31, "vdW-DF2": -0.34}], "agreement": {"margin": 0.05, "all methods": {"on_each_member's_sign": {"agree": 2, "disagree": 0}, "on_each_pair's_order": {"agree": 1, "disagree": 0}}, "r²SCAN+rVV10 against RPA": {"on_each_member's_sign": {"agree": 2, "disagree": 0}, "on_each_pair's_order": {"agree": 1, "disagree": 0}, "mean_difference": -0.14, "mean_absolute_difference_as_percent_of_the_mean_size": 43.7, "mean_absolute_difference_in_changes_between_members_as_percent_of_their_mean_size": 175.0}, "rev-vdW-DF2 against RPA": {"on_each_member's_sign": {"agree": 2, "disagree": 0}, "on_each_pair's_order": {"agree": 1, "disagree": 0}, "mean_difference": -0.065, "mean_absolute_difference_as_percent_of_the_mean_size": 20.3, "mean_absolute_difference_in_changes_between_members_as_percent_of_their_mean_size": 87.5}}}]}